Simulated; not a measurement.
{"material": "P4/nmm TmOI(001) on I-42m Cu₂CdSnS₄(001)", "family": "junctions of semiconductors and insulators", "design": {"substrate": "Cu2CdSnS4", "film": "TmOI", "fit": 1}, "method": "One abrupt interface between two stoichiometric slabs in vacuum, at 0 K, with the film strained to the substrate. Each crystal was relaxed beforehand in r²SCAN+rVV10 in VASP. The learned potential PET-MAD ranked its faces and endings, and with D3 chose the arrangement, and but for a ferromagnet set the film's thinning and inner displacements and each slab's far face, which DFT holds as they are. r²SCAN+rVV10 in our DFT code (PAW, 480 eV, dipole correction) relaxed up to 6 Å on each side of the interface, and the same atoms of each slab alone, for up to three pairs of endings. The values are those of the pair with the highest work of separation less what its two cuts cost in the potential. Band edges are those of the unstrained bulk crystals in HSE06, plus any spin–orbit shift from r²SCAN in VASP, lined up by the atoms' potentials in each slab's middle, and followed to the interface along any field there.", "check_against_measurements": {"summary": "The valence offsets were compared with published measurements on 103 pairs, whatever face was measured, and the conduction offsets on 40, many of them derived from measured gaps. They were 0.91 and 0.93 eV off (root mean square). Half of the valence offsets were within 0.38 eV, but 19 missed by over 1 eV, and the worst by 3.9 eV. Sorted afterwards, those with a face that is said to be made neutral by a partly filled plane, or with a warning of a field, did no better than predicting no change, and those with a gap of over 6 eV were about 1.2 eV off. The work and the dipole are unchecked. About a fifth of the library was added after this comparison: most of its magnets, ordered alloys and semimetals, every crystal of over 24 atoms, and those with Pr, Nd or a noble gas.", "properties": {"valence offset": {"bar": "missed, with a mean error in a change of 0.92 eV, against a bar of 0.35 and 1.76 for predicting no change", "least_change_taken_as_resolved": "0.95 eV"}, "conduction offset": {"bar": "missed, with a mean error in a change of 0.70 eV, against a bar of 0.35 and 1.42 for predicting no change", "least_change_taken_as_resolved": "0.95 eV"}}}, "warnings": ["The 4f electrons of Tm are held in the core, as for a trivalent atom.", "Nothing tests whether the two crystals would react, or whether this interface could be grown. Other faces, endings or oxygen contents can give very different values."], "caution": "Some of these results are doubtful; see the notes after them.", "substrate": {"formula": "Cu2CdSnS4", "space_group": "I-42m", "lattice_lengths_A": [5.559, 5.559, 10.857], "face": "(001)", "cells_in_the_ending": 1, "outer_planes_before_relaxing": "Cu, S₂ at 1.2 Å, CdSn at 2.7 Å", "hse06_gap_eV": 1.07, "spin_orbit_coupling_included": true, "bare_ionisation_energy_eV": 5.59, "bare_electron_affinity_eV": 4.52}, "film": {"formula": "TmOI", "space_group": "P4/nmm", "lattice_lengths_A": [3.853, 3.853, 9.14], "face": "(001)", "cells_in_the_ending": 1, "outer_planes_before_relaxing": "I, Tm at 1.9 Å, O₂ at 3.0 Å", "hse06_gap_eV": 4.01, "spin_orbit_coupling_included": true, "bare_ionisation_energy_eV": 6.61, "bare_electron_affinity_eV": 2.6}, "fit": "2 cells of TmOI(001) on 1 of Cu₂CdSnS₄(001), with [1-10] along [100], in 30.9 Å² and 64 atoms; the film is strained by +2.0% and +2.0% in the plane and −2.5% along its normal", "values": {"valence_offset_eV": -1.45, "conduction_offset_eV": 1.49, "work_of_separation_J_per_m2": 0.33, "shortest_distance_across_A": 3.3, "interface_dipole_eV": -0.43, "alignment": "straddling (type I), with the lower conduction edge in Cu₂CdSnS₄ and the higher valence edge in Cu₂CdSnS₄"}, "standard_errors": {}, "definitions": {"valence_offset_eV": "The film's valence edge less the substrate's.", "conduction_offset_eV": "The film's conduction edge less the substrate's.", "work_of_separation_J_per_m2": "The energy to part the interface into two relaxed slabs, with the film still strained.", "shortest_distance_across_A": "The shortest distance between an atom of the substrate and one of the film.", "interface_dipole_eV": "How far joining raises the film's levels against the substrate's, from where a common vacuum level puts them."}, "search": ["the learned potential PET-MAD, with D3's dispersion, relaxed 32 placings, and has a work of separation of 0.35 J/m² for this one", "Cu₂CdSnS₄ ends, before relaxing and in one cell of its face, in Cu, S₂ at 1.2 Å, CdSn at 2.7 Å", "TmOI ends, before relaxing and in one cell of its face, in I, Tm at 1.9 Å, O₂ at 3.0 Å", "the potential has no spin, and was given Y in place of Tm"], "other_endings": [], "bonding": "shortest distance across 3.30 Å (I–Cu, the film's atom first); contacts within 1.17 times their covalent radii and 0.7 Å of both atoms' shortest: none", "structure": {"cell_A": [[5.559, 0.0, 0.0], [0.0, 5.559, 0.0], [0.0, 0.0, 56.0]], "symbols": "Cu S S Cd Sn S S Cu Cu S S Cd Sn S S Cu Cu S S Cd Sn S S Cu Cu S S Cd Sn S S Cu Cu S S Cd Sn S S Cu I Tm O O Tm I I Tm O O Tm I I Tm O O Tm I I Tm O O Tm I", "substrate_atoms": 40, "positions_from_the_learned_potential_A": [[0.0, 2.79, 6.67], [4.01, 1.35, 6.75], [1.57, 4.21, 6.75], [0.0, 5.56, 8.26], [2.78, 2.78, 8.29], [1.44, 1.43, 9.82], [4.13, 4.12, 9.81], [2.78, 5.55, 10.99], [0.0, 2.77, 10.99], [1.34, 4.22, 12.19], [4.22, 1.34, 12.19], [2.78, 2.78, 13.71], [5.56, 5.56, 13.71], [4.22, 4.22, 15.23], [1.34, 1.34, 15.23], [5.56, 2.78, 16.42], [2.78, 5.56, 16.42], [4.12, 1.44, 17.62], [1.44, 4.12, 17.62], [5.56, 5.56, 19.14], [2.78, 2.78, 19.14], [1.44, 1.44, 20.65], [4.12, 4.12, 20.65], [2.78, 5.56, 21.85], [5.56, 2.78, 21.85], [1.34, 4.22, 23.04], [4.22, 1.34, 23.04], [2.78, 2.78, 24.56], [5.56, 5.56, 24.56], [4.22, 4.22, 26.08], [1.34, 1.34, 26.08], [5.56, 2.78, 27.28], [2.78, 5.56, 27.29], [4.12, 1.44, 28.45], [1.42, 4.12, 28.45], [5.55, 5.56, 30.0], [2.77, 2.78, 29.98], [1.55, 1.33, 31.49], [4.0, 4.21, 31.49], [5.56, 2.78, 31.84], [1.38, 1.39, 49.33], [4.16, 1.4, 47.42], [2.77, 2.78, 46.34], [2.77, 0.0, 46.34], [1.38, 1.39, 45.26], [4.16, 1.39, 43.39], [1.38, 1.39, 40.25], [4.16, 1.39, 38.36], [2.77, 2.78, 37.27], [2.77, 0.01, 37.27], [1.37, 1.4, 36.21], [4.17, 1.39, 34.3], [4.16, 4.17, 49.33], [1.38, 4.17, 47.42], [5.55, 0.0, 46.34], [5.55, 2.78, 46.34], [4.16, 4.17, 45.26], [1.38, 4.17, 43.39], [4.16, 4.17, 40.25], [1.38, 4.18, 38.36], [5.55, 0.01, 37.28], [5.55, 2.78, 37.28], [4.17, 4.18, 36.2], [1.37, 4.17, 34.3]], "relaxed_positions_A": [[0.0, 2.79, 6.67], [4.01, 1.35, 6.75], [1.57, 4.21, 6.75], [0.0, 5.56, 8.26], [2.78, 2.78, 8.29], [1.44, 1.43, 9.82], [4.13, 4.12, 9.81], [2.78, 5.55, 10.99], [0.0, 2.77, 10.99], [1.34, 4.22, 12.19], [4.22, 1.34, 12.19], [2.78, 2.78, 13.71], [5.56, 5.56, 13.71], [4.22, 4.22, 15.23], [1.34, 1.34, 15.23], [5.56, 2.78, 16.42], [2.78, 5.56, 16.42], [4.12, 1.44, 17.62], [1.44, 4.12, 17.62], [5.56, 5.56, 19.14], [2.78, 2.78, 19.14], [1.44, 1.44, 20.65], [4.12, 4.12, 20.65], [2.78, 5.56, 21.85], [5.56, 2.78, 21.85], [1.34, 4.22, 23.04], [4.22, 1.34, 23.04], [2.78, 2.78, 24.56], [5.56, 5.56, 24.56], [4.22, 4.22, 26.08], [1.34, 1.34, 26.08], [5.56, 2.78, 27.27], [2.78, 5.56, 27.27], [4.12, 1.44, 28.46], [1.43, 4.12, 28.46], [5.56, 5.56, 29.99], [2.78, 2.78, 29.98], [1.55, 1.33, 31.51], [4.0, 4.23, 31.51], [5.56, 2.78, 31.75], [1.38, 1.39, 49.27], [4.16, 1.4, 47.36], [2.77, 2.79, 46.28], [2.77, 0.01, 46.28], [1.38, 1.4, 45.2], [4.16, 1.39, 43.33], [1.38, 1.39, 40.19], [4.16, 1.39, 38.32], [2.77, 2.78, 37.3], [2.77, 0.0, 37.3], [1.38, 1.39, 36.28], [4.17, 1.38, 34.41], [4.16, 4.17, 49.27], [1.38, 4.18, 47.36], [5.55, 0.01, 46.28], [5.55, 2.79, 46.28], [4.16, 4.18, 45.2], [1.38, 4.17, 43.33], [4.16, 4.17, 40.19], [1.38, 4.17, 38.32], [5.55, 0.0, 37.3], [5.55, 2.78, 37.3], [4.17, 4.17, 36.28], [1.37, 4.18, 34.41]], "largest_force_eV_per_A": 0.016}, "notes_on_the_results": {"known_limit": "An outer plane is only partly filled on Cu₂CdSnS₄(001) (which keeps Cu of a plane of Cu₂). Such a face's bare levels may be far from a real surface's, and so may the line-up where the crystals hardly bond. The comparison with measurements didn't count these among its partly filled polar planes. Where our DFT code holds a lanthanide's 4f shell in the core, it uses pslibrary's PAW files with an added f projector. That projector was set by agreement with VASP, so a repeat in VASP isn't wholly independent. Our DFT code often warns that a k-mesh, which is shifted off Γ, lacks the crystal's symmetry. For 107 bulk crystals with that warning, the HSE06 gaps were within 0.1 eV of VASP's. Its effect on the slabs is untested. ", "warnings": ["In the slab of TmOI, the elements' potentials have shifted from the bulk's by amounts that differ by 0.49 eV, and their mean places its edges."]}, "run_times": ["structure search with the learned potential PET-MAD and D3 (64 atoms): 128 s on 16 vCPUs (AMD EPYC).", "r²SCAN+rVV10 potentials and edges of a bulk crystal in our DFT code, 2 runs (6 to 8 atoms): 5 to 6 s each on 16 vCPUs (AMD EPYC).", "HSE06 band edges of a bulk crystal in our DFT code (8 atoms): 10 s on 16 vCPUs (AMD EPYC).", "HSE06 band edges of a bulk crystal in our DFT code (6 atoms): 29 s on 16 vCPUs (AMD EPYC).", "r²SCAN+rVV10 relaxation of a slab in our DFT code, 3 runs (24 to 64 atoms): 41 to 308 s each on 16 vCPUs (AMD EPYC, Intel Xeon).", "r²SCAN+rVV10 single point of a slab in our DFT code, 3 runs (24 to 64 atoms): 9 to 97 s each on 16 vCPUs (AMD EPYC)."]}